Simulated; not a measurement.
{"title": "Ordered monolayers of R–SH (R = 12,12,12-trifluorododecyl) on bare Ru(0001)", "method": "Plane-wave PAW DFT in VASP 6.6.1, at 0 K with no vibrations. rev-vdW-DF2 relaxed the structures, and r²SCAN+rVV10, optB88-vdW and BEEF-vdW are single points on those. The three vdW-DFs use VASP's recommended PAW datasets at 500 eV, and r²SCAN+rVV10 harder ones at 600 eV. The single points have real-space projectors, a dipole correction and on a metal a finer mesh of k-points than the relaxations. Smearing is Gaussian, of 0.15 eV on a metal and otherwise 0.03, and energies are extrapolated to none. At each density, rigid molecules with extended chains were packed from random starts, the learned potential PET-MAD-S with D3 relaxed and varied the best of those, and DFT relaxed the lowest few. The free molecule is the lowest of up to four conformers, with its chain extended.", "known_errors": "This kind of calculation missed our marks against measured monolayers, each of which was compared at its measured density, or else at the one with the lowest energy per molecule. For 33 layers the change of work function was off by 0.5 to 0.6 eV (69 to 87%, by the functional), mostly too negative, which is about as poor as guessing one value. Only 8 of those were measured from a clean face, and there rev-vdW-DF2 was off by 0.4 eV (56%). The tilts of 22 were off by 23° (109%), mostly too large. The thicknesses of 13 were off by 18%, and the densities of 18 by 19%, both mostly too small. The energies are unchecked. A second, harder search of 55 random layers found a packing over 0.1 eV lower for 3 of them, by up to 0.3 eV (16%). It moved their changes of work function, which depend strongly on the packing, by about 0.14 eV (12%) on average, and by up to 1.6 eV. Finer k-points moved 16 layers' energies by at most 0.02 eV (0.3% on average). The layer is a perfect crystal with at most three molecules in its cell, on a flat face. So small a cell can space the heads unevenly, which overstates a layer's crowding. A real layer has disordered chains, domains and pinholes, and may rebuild the face, as thiolates do on Cu, Ag and Au by binding adatoms. The search started from the stated form of the head, with acidic protons free to move, so another form may be lower. No barrier to forming the layer, or to its falling apart, was calculated. The energies leave out the entropy that a gas loses on binding, and any solvent, so they don't by themselves say which density forms. ", "face": {"name": "bare Ru(0001)", "made": "The slab was cut from the bulk crystal, with 4 atomic layers. The lowest 2 are held at the bulk's places. It keeps the lattice constants of r²SCAN+rVV10, and was relaxed again in each layer's own cell."}, "molecule": {"formula": "C₁₂H₂₃F₃S", "smiles": "SCCCCCCCCCCCC(F)(F)F", "R": "12,12,12-trifluorododecyl"}, "equation": "R–SH → RS* + ½ H₂", "notation": "* marks what is on the face, and a negative energy is downhill from the clean face and the gas. A tilt is from the face's normal, and the thickness runs from the clean face's highest atom to each molecule's highest, both other than H, and is averaged over the cell's molecules. The change of work function is that of the vacuum level over the face, against that under the slab.", "layers": [{"molecules_per_nm²": 4.54, "area_per_molecule_Å²": 22.0, "molecules_in_the_cell": 2, "k_points": "5×9", "energy_of_the_equation_per_molecule_eV": {"rev-vdW-DF2": -3.11, "r²SCAN+rVV10": -3.31, "optB88-vdW": -3.47, "BEEF-vdW": -2.46}, "energy_per_area_in_rev-vdW-DF2_eV_per_nm²": -14.1, "change_of_work_function_eV": {"rev-vdW-DF2": 0.2, "r²SCAN+rVV10": 0.23, "optB88-vdW": 0.26, "BEEF-vdW": 0.41}, "work_function_of_the_clean_slab_eV": {"rev-vdW-DF2": 5.34, "r²SCAN+rVV10": 5.16, "optB88-vdW": 5.32, "BEEF-vdW": 5.23}, "tilt_of_each_tail_degrees": [38, 38], "thickness_Å": 14.9, "gauche_bonds_within_the_cell's_tails": 0, "each_molecule's_bonds_to_the_face_Å": ["S–Ru 2.35, S–Ru 2.35, S–Ru 2.96", "S–Ru 2.36, S–Ru 2.38, S–Ru 2.90"], "packings_relaxed_with_the_potential": 80, "DFT's_other_packings_above_it_eV_per_molecule": [0.01, 0.02]}, {"molecules_per_nm²": 3.97, "area_per_molecule_Å²": 25.2, "molecules_in_the_cell": 1, "k_points": "8×9", "energy_of_the_equation_per_molecule_eV": {"rev-vdW-DF2": -3.1, "r²SCAN+rVV10": -3.31, "optB88-vdW": -3.45, "BEEF-vdW": -2.53}, "energy_per_area_in_rev-vdW-DF2_eV_per_nm²": -12.3, "change_of_work_function_eV": {"rev-vdW-DF2": -0.88, "r²SCAN+rVV10": -0.88, "optB88-vdW": -0.83, "BEEF-vdW": -0.7}, "work_function_of_the_clean_slab_eV": {"rev-vdW-DF2": 5.34, "r²SCAN+rVV10": 5.17, "optB88-vdW": 5.32, "BEEF-vdW": 5.23}, "tilt_of_each_tail_degrees": [46], "thickness_Å": 13.9, "gauche_bonds_within_the_cell's_tails": 0, "each_molecule's_bonds_to_the_face_Å": ["S–Ru 2.34, S–Ru 2.34, S–Ru 2.53"], "packings_relaxed_with_the_potential": 61, "DFT's_other_packings_above_it_eV_per_molecule": [0.0, 0.07]}, {"molecules_per_nm²": 3.17, "area_per_molecule_Å²": 31.5, "molecules_in_the_cell": 1, "k_points": "6×9", "energy_of_the_equation_per_molecule_eV": {"rev-vdW-DF2": -3.2, "r²SCAN+rVV10": -3.41, "optB88-vdW": -3.52, "BEEF-vdW": -2.49}, "energy_per_area_in_rev-vdW-DF2_eV_per_nm²": -10.2, "change_of_work_function_eV": {"rev-vdW-DF2": -0.28, "r²SCAN+rVV10": -0.27, "optB88-vdW": -0.24, "BEEF-vdW": -0.11}, "work_function_of_the_clean_slab_eV": {"rev-vdW-DF2": 5.34, "r²SCAN+rVV10": 5.17, "optB88-vdW": 5.32, "BEEF-vdW": 5.23}, "tilt_of_each_tail_degrees": [56], "thickness_Å": 11.5, "gauche_bonds_within_the_cell's_tails": 0, "each_molecule's_bonds_to_the_face_Å": ["S–Ru 2.36, S–Ru 2.37"], "packings_relaxed_with_the_potential": 61, "DFT's_other_packings_above_it_eV_per_molecule": [0.0, 0.04]}], "between_the_densities": {"molecules_per_nm²_with_the_lowest_energy_per_molecule": {"rev-vdW-DF2": 3.17, "r²SCAN+rVV10": 3.17, "optB88-vdW": 3.17, "BEEF-vdW": 3.97}, "one_density_is_within_0.05_eV_of_the_lowest_in_every_method": true, "energy_of_each_added_molecule_eV": {"from 3.17 to 3.97 per nm²": {"rev-vdW-DF2": -2.7, "r²SCAN+rVV10": -2.9, "optB88-vdW": -3.2, "BEEF-vdW": -2.7}, "from 3.97 to 4.54 per nm²": {"rev-vdW-DF2": -3.2, "r²SCAN+rVV10": -3.3, "optB88-vdW": -3.7, "BEEF-vdW": -2.0}}, "note": "An added molecule's energy is a small difference between two layers, which magnifies their errors several times."}, "structure_of_one_layer": {"molecules_per_nm²": 3.97, "cell_Å": [[-5.394, 0.0, 0.0], [0.0, -4.671, 0.0], [0.0, 0.0, 42.0]], "atoms_Å": ["Ru -4.05 -0.78 1.00 held", "Ru -2.70 -1.56 3.13 held", "Ru -4.03 -0.79 5.26", "Ru -2.70 -1.60 7.33", "Ru -1.35 -0.78 1.00 held", "Ru 0.00 -1.56 3.13 held", "Ru -1.37 -0.79 5.26", "Ru 0.00 -1.58 7.34", "Ru -2.70 -3.11 1.00 held", "Ru -1.35 -3.89 3.13 held", "Ru -2.70 -3.11 5.24", "Ru -1.35 -3.91 7.35", "Ru 0.00 -3.11 1.00 held", "Ru -4.05 -3.89 3.13 held", "Ru 0.00 -3.13 5.27", "Ru -4.04 -3.91 7.36", "S -0.01 -4.50 9.17", "C -0.03 -3.42 10.69", "C -1.44 -3.01 11.09", "C -1.42 -2.12 12.33", "C -2.81 -1.65 12.78", "C -2.76 -0.77 14.03", "C -4.13 -0.33 14.54", "C -4.05 0.54 15.79", "C -5.42 0.97 16.33", "C -5.31 1.82 17.60", "C -6.68 2.23 18.16", "C -6.53 3.01 19.47", "C -7.85 3.39 20.09", "F -7.69 4.16 21.21", "F -8.64 4.12 19.22", "F -8.60 2.30 20.45", "H 0.59 -2.55 10.44", "H 0.47 -4.01 11.48", "H -2.06 -3.91 11.27", "H -1.91 -2.47 10.24", "H -0.93 -2.65 13.17", "H -0.79 -1.23 12.13", "H -3.30 -1.11 11.95", "H -3.44 -2.54 12.98", "H -2.14 0.12 13.82", "H -2.23 -1.31 14.84", "H -4.67 0.22 13.74", "H -4.75 -1.23 14.75", "H -3.51 -0.01 16.59", "H -3.44 1.44 15.58", "H -5.96 1.53 15.55", "H -6.03 0.07 16.54", "H -4.71 2.73 17.39", "H -4.75 1.26 18.37", "H -7.22 2.85 17.42", "H -7.29 1.34 18.33", "H -5.98 2.42 20.22", "H -5.96 3.94 19.32"]}, "run_times": ["rev-vdW-DF2 relaxation of a molecule in VASP, with the learned potential PET-MAD-S choosing the steps, 2 runs (39 atoms): 361 to 436 s each on 32 vCPUs (AMD EPYC).", "single points of a molecule in VASP, in rev-vdW-DF2, optB88-vdW, BEEF-vdW (39 atoms): 687 s on 32 vCPUs (AMD EPYC).", "single points of a molecule in VASP, in r²SCAN+rVV10 (39 atoms): 349 s on 32 vCPUs (AMD EPYC).", "rev-vdW-DF2 relaxation of a molecule in VASP, with the learned potential PET-MAD-S choosing the steps (2 atoms): 160 s on 8 vCPUs (AMD EPYC).", "single points of a molecule in VASP, in rev-vdW-DF2, optB88-vdW, BEEF-vdW (2 atoms): 206 s on 8 vCPUs (AMD EPYC).", "single points of a molecule in VASP, in r²SCAN+rVV10 (2 atoms): 183 s on 8 vCPUs (AMD EPYC).", "search over packings with the learned potential PET-MAD-S and D3 (104 atoms): 522 s on 32 vCPUs (AMD EPYC).", "rev-vdW-DF2 relaxation in VASP, with the learned potential PET-MAD-S choosing the steps, 10 runs (54 to 104 atoms): 977 to 5,489 s each on 32 vCPUs (AMD EPYC, Intel Xeon).", "rev-vdW-DF2 relaxation in VASP, with the learned potential PET-MAD-S choosing the steps, 7 runs (16 to 28 atoms): 850 to 3,980 s each on 16 vCPUs (AMD EPYC).", "single points in VASP, in rev-vdW-DF2, optB88-vdW, BEEF-vdW, 4 runs (54 to 104 atoms): 2,076 to 4,580 s each on 32 vCPUs (AMD EPYC, Intel Xeon).", "single points in VASP, in r²SCAN+rVV10, 6 runs (16 to 104 atoms): 1,466 to 7,202 s each on 32 vCPUs (AMD EPYC, Intel Xeon).", "single points in VASP, in rev-vdW-DF2, with spin, 3 runs (54 to 104 atoms): 720 to 1,860 s each on 32 vCPUs (AMD EPYC).", "single points in VASP, in rev-vdW-DF2, optB88-vdW, BEEF-vdW, 4 runs (16 to 28 atoms): 3,461 to 6,233 s each on 16 vCPUs (AMD EPYC).", "search over packings with the learned potential PET-MAD-S and D3, 2 runs (54 to 58 atoms): 273 to 317 s each on 16 vCPUs (AMD EPYC)."]}